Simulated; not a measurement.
{"title": "Ordered monolayers of R–PO(OH)₂ (R = 1H,1H,2H,2H-perfluorodecyl) on bare W(110)", "method": "Plane-wave PAW DFT in VASP 6.6.1, at 0 K with no vibrations. rev-vdW-DF2 relaxed the structures, and r²SCAN+rVV10, optB88-vdW and BEEF-vdW are single points on those. The three vdW-DFs use VASP's recommended PAW datasets at 500 eV, and r²SCAN+rVV10 harder ones at 600 eV. The single points have real-space projectors, a dipole correction and on a metal a finer mesh of k-points than the relaxations. Smearing is Gaussian, of 0.15 eV on a metal and otherwise 0.03, and energies are extrapolated to none. At each density, rigid molecules with extended chains were packed from random starts, the learned potential PET-MAD-S with D3 relaxed and varied the best of those, and DFT relaxed the lowest few. The free molecule is the lowest of up to four conformers, with its chain extended.", "known_errors": "This kind of calculation missed our marks against measured monolayers, each of which was compared at its measured density, or else at the one with the lowest energy per molecule. For 33 layers the change of work function was off by 0.5 to 0.6 eV (69 to 87%, by the functional), mostly too negative, which is about as poor as guessing one value. Only 8 of those were measured from a clean face, and there rev-vdW-DF2 was off by 0.4 eV (56%). The tilts of 22 were off by 23° (109%), mostly too large. The thicknesses of 13 were off by 18%, and the densities of 18 by 19%, both mostly too small. The energies are unchecked. A second, harder search of 55 random layers found a packing over 0.1 eV lower for 3 of them, by up to 0.3 eV (16%). It moved their changes of work function, which depend strongly on the packing, by about 0.14 eV (12%) on average, and by up to 1.6 eV. Finer k-points moved 16 layers' energies by at most 0.02 eV (0.3% on average). The layer is a perfect crystal with at most three molecules in its cell, on a flat face. So small a cell can space the heads unevenly, which overstates a layer's crowding. A real layer has disordered chains, domains and pinholes, and may rebuild the face, as thiolates do on Cu, Ag and Au by binding adatoms. The search started from the stated form of the head, with acidic protons free to move, so another form may be lower. No barrier to forming the layer, or to its falling apart, was calculated. The energies leave out the entropy that a gas loses on binding, and any solvent, so they don't by themselves say which density forms. ", "face": {"name": "bare W(110)", "made": "The slab was cut from the bulk crystal, with 4 atomic layers. The lowest 2 are held at the bulk's places. It keeps the lattice constants of r²SCAN+rVV10, and was relaxed again in each layer's own cell."}, "molecule": {"formula": "C₁₀H₆F₁₇O₃P", "smiles": "OP(=O)(O)CCC(F)(F)C(F)(F)C(F)(F)C(F)(F)C(F)(F)C(F)(F)C(F)(F)C(F)(F)F", "R": "1H,1H,2H,2H-perfluorodecyl"}, "equation": "R–PO(OH)₂ → RPO₃* + H₂", "notation": "* marks what is on the face, and a negative energy is downhill from the clean face and the gas. A tilt is from the face's normal, and the thickness runs from the clean face's highest atom to each molecule's highest, both other than H, and is averaged over the cell's molecules. The change of work function is that of the vacuum level over the face, against that under the slab.", "layers": [{"molecules_per_nm²": 3.54, "area_per_molecule_Å²": 28.3, "molecules_in_the_cell": 1, "k_points": "8×8", "energy_of_the_equation_per_molecule_eV": {"rev-vdW-DF2": -3.94, "r²SCAN+rVV10": -4.32, "optB88-vdW": -4.57, "BEEF-vdW": -3.76}, "energy_per_area_in_rev-vdW-DF2_eV_per_nm²": -14.0, "change_of_work_function_eV": {"rev-vdW-DF2": 0.26, "r²SCAN+rVV10": 0.21, "optB88-vdW": 0.34, "BEEF-vdW": 0.43}, "work_function_of_the_clean_slab_eV": {"rev-vdW-DF2": 5.07, "r²SCAN+rVV10": 5.02, "optB88-vdW": 5.06, "BEEF-vdW": 5.06}, "tilt_of_each_tail_degrees": [31], "thickness_Å": 15.5, "gauche_bonds_within_the_cell's_tails": 0, "each_molecule's_bonds_to_the_face_Å": ["O–W 2.07, O–W 2.07, O–W 2.07"], "packings_relaxed_with_the_potential": 80, "DFT's_other_packings_above_it_eV_per_molecule": [0.06, 0.31]}, {"molecules_per_nm²": 2.83, "area_per_molecule_Å²": 35.3, "molecules_in_the_cell": 1, "k_points": "6×8", "energy_of_the_equation_per_molecule_eV": {"rev-vdW-DF2": -3.9, "r²SCAN+rVV10": -4.22, "optB88-vdW": -4.5, "BEEF-vdW": -3.76}, "energy_per_area_in_rev-vdW-DF2_eV_per_nm²": -11.0, "change_of_work_function_eV": {"rev-vdW-DF2": -0.74, "r²SCAN+rVV10": -0.82, "optB88-vdW": -0.69, "BEEF-vdW": -0.62}, "work_function_of_the_clean_slab_eV": {"rev-vdW-DF2": 5.08, "r²SCAN+rVV10": 5.03, "optB88-vdW": 5.08, "BEEF-vdW": 5.07}, "tilt_of_each_tail_degrees": [49], "thickness_Å": 13.1, "gauche_bonds_within_the_cell's_tails": 0, "each_molecule's_bonds_to_the_face_Å": ["O–W 2.07, O–W 2.07, O–W 2.08"], "packings_relaxed_with_the_potential": 80, "DFT's_other_packings_above_it_eV_per_molecule": [0.16, 0.28]}, {"molecules_per_nm²": 2.36, "area_per_molecule_Å²": 42.4, "molecules_in_the_cell": 1, "k_points": "5×8", "energy_of_the_equation_per_molecule_eV": {"rev-vdW-DF2": -3.88, "r²SCAN+rVV10": -4.19, "optB88-vdW": -4.43, "BEEF-vdW": -3.71}, "energy_per_area_in_rev-vdW-DF2_eV_per_nm²": -9.1, "change_of_work_function_eV": {"rev-vdW-DF2": -0.66, "r²SCAN+rVV10": -0.75, "optB88-vdW": -0.61, "BEEF-vdW": -0.55}, "work_function_of_the_clean_slab_eV": {"rev-vdW-DF2": 5.05, "r²SCAN+rVV10": 5.01, "optB88-vdW": 5.06, "BEEF-vdW": 5.05}, "tilt_of_each_tail_degrees": [57], "thickness_Å": 11.6, "gauche_bonds_within_the_cell's_tails": 0, "each_molecule's_bonds_to_the_face_Å": ["O–W 2.06, O–W 2.08, O–W 2.08"], "packings_relaxed_with_the_potential": 80, "DFT's_other_packings_above_it_eV_per_molecule": [0.08, 0.25]}], "between_the_densities": {"molecules_per_nm²_with_the_lowest_energy_per_molecule": {"rev-vdW-DF2": 3.54, "r²SCAN+rVV10": 3.54, "optB88-vdW": 3.54, "BEEF-vdW": 3.54}, "one_density_is_within_0.05_eV_of_the_lowest_in_every_method": true, "energy_of_each_added_molecule_eV": {"from 2.36 to 2.83 per nm²": {"rev-vdW-DF2": -4.0, "r²SCAN+rVV10": -4.4, "optB88-vdW": -4.8, "BEEF-vdW": -4.0}, "from 2.83 to 3.54 per nm²": {"rev-vdW-DF2": -4.1, "r²SCAN+rVV10": -4.7, "optB88-vdW": -4.8, "BEEF-vdW": -3.8}}, "note": "An added molecule's energy is a small difference between two layers, which magnifies their errors several times."}, "structure_of_one_layer": {"molecules_per_nm²": 3.54, "cell_Å": [[-5.476, 0.0, 0.0], [-0.913, -5.162, 0.0], [0.0, 0.0, 42.0]], "atoms_Å": ["W -3.65 -1.29 1.00 held", "W -2.74 0.00 3.24 held", "W -2.74 -3.87 5.49", "W -1.85 -2.57 7.58", "W -0.91 -1.29 1.00 held", "W 0.00 0.00 3.24 held", "W -5.46 -3.89 5.49", "W -4.58 -2.57 7.74", "W -2.74 -3.87 1.00 held", "W -1.83 -2.58 3.24 held", "W -0.91 -1.30 5.48", "W -0.01 0.02 7.75", "W -5.48 -3.87 1.00 held", "W -4.56 -2.58 3.24 held", "W -3.66 -1.28 5.47", "W -2.69 -0.02 7.75", "O -4.71 -2.77 9.79", "P -4.93 -4.24 10.29", "O -3.74 -5.12 9.82", "O -6.28 -4.84 9.79", "C -4.99 -4.16 12.08", "C -3.64 -3.78 12.70", "C -3.86 -3.21 14.09", "F -4.75 -3.99 14.79", "F -4.42 -1.94 13.98", "C -2.56 -3.09 14.94", "F -2.01 -4.34 15.01", "F -1.70 -2.28 14.23", "C -2.73 -2.51 16.39", "F -3.62 -3.30 17.05", "F -3.22 -1.24 16.28", "C -1.41 -2.46 17.24", "F -0.51 -1.67 16.58", "F -0.92 -3.72 17.35", "C -1.62 -1.87 18.69", "F -2.53 -2.66 19.34", "F -2.11 -0.61 18.59", "C -0.32 -1.82 19.57", "F 0.19 -3.09 19.68", "F 0.59 -1.02 18.94", "C -0.54 -1.26 21.02", "F -1.44 -2.06 21.67", "F -1.02 0.01 20.94", "C 0.74 -1.21 21.92", "F 0.39 -0.70 23.12", "F 1.68 -0.40 21.37", "F 1.25 -2.44 22.10", "H -5.36 -5.12 12.47", "H -5.76 -3.40 12.31", "H -3.12 -3.01 12.10", "H -2.98 -4.66 12.76"]}, "run_times": ["rev-vdW-DF2 relaxation of a molecule in VASP, with the learned potential PET-MAD-S choosing the steps, 3 runs (37 atoms): 749 to 2,086 s each on 32 vCPUs (AMD EPYC).", "single points of a molecule in VASP, in rev-vdW-DF2, optB88-vdW, BEEF-vdW (37 atoms): 1,159 s on 32 vCPUs (AMD EPYC).", "single points of a molecule in VASP, in r²SCAN+rVV10 (37 atoms): 684 s on 32 vCPUs (AMD EPYC).", "rev-vdW-DF2 relaxation of a molecule in VASP, with the learned potential PET-MAD-S choosing the steps (2 atoms): 160 s on 8 vCPUs (AMD EPYC).", "single points of a molecule in VASP, in rev-vdW-DF2, optB88-vdW, BEEF-vdW (2 atoms): 206 s on 8 vCPUs (AMD EPYC).", "single points of a molecule in VASP, in r²SCAN+rVV10 (2 atoms): 183 s on 8 vCPUs (AMD EPYC).", "search over packings with the learned potential PET-MAD-S and D3, 3 runs (51 to 59 atoms): 256 to 421 s each on 16 vCPUs (AMD EPYC, Intel Xeon).", "rev-vdW-DF2 relaxation in VASP, with the learned potential PET-MAD-S choosing the steps, 9 runs (51 to 59 atoms): 954 to 7,059 s each on 32 vCPUs (AMD EPYC, Intel Xeon).", "rev-vdW-DF2 relaxation in VASP, with the learned potential PET-MAD-S choosing the steps, 8 runs (16 to 24 atoms): 885 to 2,687 s each on 16 vCPUs (AMD EPYC, Intel Xeon).", "single points in VASP, in rev-vdW-DF2, optB88-vdW, BEEF-vdW, 5 runs (51 to 59 atoms): 1,850 to 3,575 s each on 32 vCPUs (AMD EPYC, Intel Xeon).", "single points in VASP, in rev-vdW-DF2, optB88-vdW, BEEF-vdW, 5 runs (16 to 24 atoms): 2,171 to 3,741 s each on 16 vCPUs (AMD EPYC).", "single points in VASP, in r²SCAN+rVV10, 6 runs (16 to 59 atoms): 3,374 to 6,699 s each on 32 vCPUs (AMD EPYC, Intel Xeon).", "single points in VASP, in rev-vdW-DF2, with spin, 3 runs (51 to 59 atoms): 627 to 1,376 s each on 32 vCPUs (AMD EPYC, Intel Xeon)."]}